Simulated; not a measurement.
{"formula": "NiIr2Te4", "space_group": "Fd-3m", "property": "Bader charges", "method": {"name": "r²SCAN, with Bader's analysis of the density", "program": "our DFT code", "known_error": "In our tests on over 100 crystals, our DFT code's and VASP's mean charges of an element differed by 0.01 e in the median, and by about 0.3 e at most, in perchlorates, where our DFT code's match a calculation with all the electrons."}, "notes": ["A Bader charge is not an oxidation state: in a salt it's usually smaller, and in an alloy it also counts how the atoms share the space.", "Our own script averages the atoms' charges, and gives any maximum of the density on a bond between two like atoms of a non-metal or metalloid to those atoms.", "Electrons between the atoms, as in an electride, count as an atom's unless the density has a maximum there.", "The values leave out spin–orbit coupling."], "structure": {"origin_choice": 2, "cell": {"a": 10.88}, "sites": [["Ir", "16c", 0, 0, 0], ["Ni", "8b", 0.375, 0.375, 0.375], ["Te", "32e", 0.2441, 0.2441, 0.2441]], "relaxed_in": "r²SCAN", "starting_structure": "a guess, made by putting other elements into a known structure and scaling its cell"}, "values": {"mean_charges_e": {"Ni": 0.01, "Ir": -0.39, "Te": 0.19}, "mean_basin_volumes_Å3": {"Ir": 19.8, "Ni": 16.8, "Te": 26.2}}, "ground_state": {"method": "r²SCAN", "program": "our DFT code", "energy_above_hull_meV_per_atom": 2, "magnetic_order": "none"}, "run_times": {"this_property": ["Our DFT code, r²SCAN single point with Bader charges (14 atoms, 7×7×7 k-mesh): 50 s on 4 vCPUs (Intel Xeon)."]}}